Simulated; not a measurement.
{"reaction": "MoH2(EtCp)2 + HCl → MoH2(EtCp)Cl + EtCpH", "what": "Protolysis in the gas: the Cl of HCl takes the place of EtCp on Mo, and that leaves with its H.", "abbreviations": {"EtCpH": "1-ethylcyclopentadiene, C7H10", "EtCp": "ethylcyclopentadienyl, C7H9"}, "about": "One reaction of two uncharged molecules in the gas. The first is a precursor for atomic layer or chemical vapour deposition, a fragment of one or the product of its earlier exchanges, and the other a co-reactant, etchant, by-product or radical that it may meet. Such reactions run where doses overlap, and are only analogues of those on a surface. The reaction was listed by rule, so the same pair may react faster in another way, and its molecules may never have been made. Each is taken as a monomer, though some, such as BH3 and many of Al's, dimerise. Formulas show which atoms are joined, and no multiple bonds.", "method": {"program": "PySCF 2.15.1, in Gaussian basis sets with density fitting. Elements beyond Kr have scalar-relativistic core potentials, and lighter ones no relativity.", "search": "The learned potential OrbMol-v2 searched each molecule's shapes, conformers and spins. It sought the path from random guesses with the bonds half made, and by drawing the free molecules together, and followed each saddle down on both sides. Isomers of one complex are taken to interconvert freely.", "structures": "The lowest few forms of each molecule and the lowest path's saddles were relaxed in ωB97X-D3(BJ), in def2-TZVP with def2-SVP on C and H. So were that path's intermediates, and the reactants' complex and the deepest one where the potential binds them by over 34 kJ/mol, in one whole spin. That functional also gave the harmonic vibrations (by finite differences), the dipoles, the Mayer bond orders and the Hirshfeld charges, whose free atoms are spherical, spin-restricted Hartree–Fock ones.", "energies": "Single points on those structures in def2-TZVPD, with no counterpoise correction. ωB97M-V is the main method, and each molecule has the spin that is lowest in it. Open shells are unrestricted, and so is a singlet saddle, pair's complex or molecule with a partly filled d shell, where ωB97X-D3(BJ) finds that lower. Those states were tested for stability only in that functional, from which the others start. The d⁰ molecules of Cr, Ru and Os were tested too, unless a doubt says otherwise, but are taken as open shells only where all four functionals prefer that by 8 kJ/mol or more, since exact exchange favours it. Other singlet molecules are restricted and untested. r²SCAN has no exact exchange, and usually puts barriers too low. Spin–orbit coupling is left out, but for the levels of free O, OH and halogen atoms, which are from separate first-order PBE0 runs in our DFT code.", "thermal_terms": "Ideal gases at 1 bar, of rigid rotors with unscaled harmonic vibrations, each in one conformer. The entropy of modes under about 100 cm⁻¹ is damped by Grimme's formula. All the methods share these terms.", "rates": "Transition-state theory from the free reactants over each saddle, with Eckart's tunnelling. That is in series with their meeting, as hard spheres 5 Å across, and with the products' parting, by detailed balance with such a meeting (or for a single product, with its falling apart at kT/h). They're forward rates, in the limit of high pressure, with any complex in a steady state. An error of 10 kJ/mol changes one eightfold at 300 °C. The shared entropies' error can be tenfold too, and isn't in the spread."}, "known_errors": ["Against measurements on small molecules, ωB97M-V missed three of our five marks. Its reaction enthalpies are off by 7 kJ/mol on average (8%) in 27 cases with no transition metal, which passed, and by 20 (24%) in 14 with one, which missed. Its 16 rates of abstraction are off threefold on average, which passed. Its 12 other rates are off twentyfold, and their changes between like cases by 106%, which missed. The worst are its only two of transition metals: Ti(NMe2)4 with NH3 is ten million times too slow, for no known reason, and Fe(CO)4 with H2, which changes spin, 20,000 times too fast. Its 20 activation energies are off by 7 kJ/mol (42%), which missed. In that order CCSD(T), which lacks that Ti case, is off by 6%, 16%, elevenfold, eightfold and 21%. Four more cases have no calculated rate. Nearly all the rates are of silanes and germanes, and none is of Mo, W, Ru, Rh or Ir, nor of an exchange between centres, a silylation, an addition to an oxo or a transfer of O.", "In 47 random cases with a rate, most of them small, a separate search from other random starts gave one over ten times higher in 1 (2%), by 300,000 times, and over ten times lower in 2.", "DFT refines only the potential's lowest saddle for a stage, unless that fails. "], "molecules": {"MoH2(EtCp)2": {"spin": "singlet", "reacting_bonds": ["Mo–C 2.22 Å, order 0.54; summed over that group's 5 donor atoms, 2.37"], "charges_e": ["Mo +0.35"], "dipole_D": 0.99, "symmetry_number": 1}, "HCl": {"spin": "singlet", "reacting_bonds": ["H–Cl 1.28 Å, order 0.99"], "dipole_D": 1.26, "symmetry_number": 1}, "MoH2(EtCp)Cl": {"spin": "singlet", "reacting_bonds": ["Mo–Cl 2.25 Å, order 0.99"], "charges_e": ["Mo +0.41"], "dipole_D": 3.87, "symmetry_number": 1}, "EtCpH": {"spin": "singlet", "reacting_bonds": ["H–C 1.11 Å, order 0.92"], "dipole_D": 0.76, "symmetry_number": 1}}, "reaction_enthalpy_at_298_K_kJ_mol": {"ωB97M-V": 128.8, "PW6B95-D3(BJ)": 129.8, "PBE0-D3(BJ)": 127.0, "r²SCAN-D4": 113.1, "range": "16.7 kJ/mol, 13% of their mean size", "signs": "agree"}, "of_which_zero_point_kJ_mol": 4.9, "reaction_entropy_at_298_K_J_mol_K": 65.1, "ωB97M-V_reaction_free_energy_at_1_bar_kJ_mol": {"100 °C": 104.4, "200 °C": 97.8, "300 °C": 91.3, "400 °C": 85.0}, "paths": [{"whole_spin": "singlet", "tries": 224, "path": "The lowest found. A lower one may exist.", "stages": [{"saddle_between": "the reactants' complex and the products' complex, by descents on the potential, whose saddle is like this one", "imaginary_mode_cm-1": "322i", "enthalpy_over_the_free_reactants_at_298_K_kJ_mol": {"ωB97M-V": 110.4, "PW6B95-D3(BJ)": 98.6, "PBE0-D3(BJ)": 92.8, "r²SCAN-D4": 83.3, "range": "27.1 kJ/mol, 28% of their mean size", "signs": "agree"}, "of_which_zero_point_kJ_mol": 12.6, "entropy_at_298_K_J_mol_K": -154.0, "parting": ["Mo–C 2.18 Å, order 0.72; summed over that group's 5 donor atoms, 2.41", "H–Cl 2.14 Å, order 0.16"], "forming": ["Mo–Cl 3.37 Å, order 0.25", "H–C 1.15 Å, order 0.79"], "charge_on_the_first_reactants_atoms_e": 0.52, "structure_Å": "Mo 0.00 0.00 0.00; C -4.00 -0.09 0.12; H -4.93 0.29 0.58; H -3.42 -0.61 0.90; H -4.30 -0.83 -0.64; C -3.19 1.06 -0.48; H -2.96 1.81 0.29; H -3.79 1.57 -1.25; C -1.89 0.65 -1.11; C -1.55 -0.60 -1.65; H -2.16 -1.50 -1.61; C -0.22 -0.54 -2.17; H 0.30 -1.37 -2.64; C 0.25 0.79 -2.01; H 1.19 1.17 -2.40; C -0.85 1.67 -1.49; H -1.21 2.50 -2.12; C -0.70 -0.78 3.88; H -1.08 -0.43 4.85; H -0.40 -1.83 3.99; H -1.54 -0.74 3.16; C 0.45 0.11 3.41; H 0.14 1.16 3.34; H 1.28 0.06 4.14; C 1.02 -0.26 2.06; C 1.84 0.58 1.27; H 2.01 1.64 1.48; C 2.27 -0.14 0.12; H 2.91 0.25 -0.67; C 1.71 -1.45 0.18; H 1.87 -2.26 -0.53; C 0.94 -1.53 1.38; H 0.43 -2.41 1.75; H -0.94 -1.31 0.34; H -1.13 0.33 1.17; Cl -0.18 3.06 1.39; H -0.52 2.21 -0.54"}], "lowest_complexes_found": [{"what": "the reactants' complex", "enthalpy_over_the_free_reactants_at_298_K_kJ_mol": {"ωB97M-V": -35.1, "PW6B95-D3(BJ)": -36.2, "PBE0-D3(BJ)": -40.9, "r²SCAN-D4": -39.7, "range": "5.8 kJ/mol, 15% of their mean size", "signs": "agree"}, "entropy_at_298_K_J_mol_K": -137.0, "parting": ["Mo–C 2.23 Å, order 0.54; summed over that group's 5 donor atoms, 2.41", "H–Cl 1.32 Å, order 0.86"], "forming": ["Mo–Cl 3.91 Å, order 0.04", "H–C 2.76 Å, order 0.00"], "charge_on_the_first_reactants_atoms_e": 0.09}]}], "rates": {"°C": [100, 200, 300, 400], "log10_rate_constant_cm3_per_molecule_and_s": {"ωB97M-V": [-29.9, -26.5, -24.3, -22.7], "PW6B95-D3(BJ)": [-28.3, -25.2, -23.2, -21.8], "PBE0-D3(BJ)": [-27.5, -24.6, -22.7, -21.4], "r²SCAN-D4": [-26.2, -23.5, -21.8, -20.6], "range": [3.7, 3.0, 2.5, 2.1]}, "ωB97M-V_log10_chance_per_collision": [-20.5, -17.2, -15.0, -13.4], "ωB97M-V_limited_at_300_°C_by": "a saddle", "ωB97M-V_tunnelling_factor_at_the_highest_saddle": [1.0, 1.0, 1.0, 1.0]}, "run_times": ["search over shapes, conformers and spins, with the learned potential OrbMol-v2 (35 atoms): 283 s on 16 vCPUs (Intel Xeon).", "ωB97X-D3(BJ) relaxations and vibrations, and single points in four functionals, in PySCF, 2 runs (20 to 35 atoms): 2,628 to 4,807 s each on 16 vCPUs (AMD EPYC).", "search over shapes, conformers and spins, with the learned potential OrbMol-v2, 3 runs (2 to 20 atoms): 10 to 245 s each on 4 vCPUs (AMD EPYC).", "ωB97X-D3(BJ) relaxations and vibrations, and single points in four functionals, in PySCF, 2 runs (2 to 17 atoms): 8 to 633 s each on 4 vCPUs (AMD EPYC).", "search for a reaction's path, with the learned potential OrbMol-v2, 2 runs (37 atoms): 3,333 to 4,566 s each on 16 vCPUs (AMD EPYC).", "ωB97X-D3(BJ) saddle search and vibrations, and single points in four functionals, in PySCF (37 atoms): 10,246 s on 16 vCPUs (AMD EPYC).", "ωB97X-D3(BJ) relaxation of a complex, its vibrations, and single points in four functionals, in PySCF (37 atoms): 9,873 s on 16 vCPUs (AMD EPYC)."]}